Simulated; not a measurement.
{"property": "segregation of a dopant, solute or vacancy to a planar fault", "host": "SiC", "host_structure": "4H", "fault": "stacking fault (4,1) on (0 0 0 1)", "guest": "Pb on a site of Si, neutral", "series": ["Guests on sites of Si at the stacking fault (4,1) on (0 0 0 1) in 4H-SiC"], "definition": "A segregation energy is that of the cell with the guest at a site, less that with it at the reference, 10.4 Å from the fault's middle. A negative one means that the fault binds the guest. The fault's numbers are Zhdanov's, counted towards the Si face. The record is for this charge alone, which needn't be the stable one. The perfect crystal has two unlike sites, and the reference is the lower, which is hexagonal. Far from the fault the cubic one lies 0.094 eV higher in r²SCAN, and that much of such a site's energy isn't the fault's doing.", "method": "r²SCAN in VASP 6.6.1, with plane waves and PAW, in a fixed periodic cell of 216 sites, in which the faults lie 23 Å apart and the guest 10.7 Å from its images. The learned potential PET-MAD, which knows no charge, relaxed 24 starts, with the guest or its neighbours pushed off each site. r²SCAN relaxed every atom, from each ideal site, shaken and without symmetry. It took the PAW files C, Si and Pb_d, and our own optimiser moved the atoms. Any Bader charges are critic2's, on VASP's grid, and any moments are within the PAW spheres. The plane waves had a cutoff of 500 eV, with Gaussian smearing of 0.01 eV, and energies are taken to zero width. The k-mesh was 2×2×1, shifted off Γ. Each final structure was run with and without spin, unless it had closed shells and a gap of over 0.4 eV, and the lower state kept. HSE06 and PBEsol repeated the main sites as single points on r²SCAN's structures, at 500 and 500 eV. The structures were scaled by 1.001 for PBEsol, which brings the pure host to that functional's own volume. HSE06 began from r²SCAN's spin, at the one k-point (¼, ¼, ¼) and with a coarser grid for the orbitals, and its energies add r²SCAN's change from those to its own mesh and grid. There is no spin–orbit coupling, and no vibration or temperature. Neighbours are listed out to 2.30 Å, or to 1.22 times the nearest one's distance if that is more. The clean fault's and the perfect crystal's values are from smaller cells, with their own meshes and cutoffs.", "known_errors": "No segregation energy has been checked against a measurement. Wider or longer cells moved ten guests' energies by 0.003 eV (3%) on average, and at most by 0.019. A search with about three times the starts, and harder shakes, changed one of 32 cases drawn at random by over 0.01 eV: an interstitial H, by 0.08. None of those guests had a lone pair. Any checks and tests that are quoted were made in another program, our DFT code, on like cells. On 33 cases in semiconductors, the two programs' segregation energies differed on average by 0.005 eV (2%) in r²SCAN and 0.004 (2%) in HSE06, and at most by 0.04 of 1.5 eV.", "segregation_energy_on_the_site_nearest_the_fault's_middle_eV": {"r2SCAN": 0.054, "HSE06": 0.049, "PBEsol": 0.045}, "agreement": "The methods agree on the sign. They span 0.009, or 18% of their mean size.", "lowest_site_near_the_fault": {"height_ang": 2.82, "segregation_energy_eV": {"r2SCAN": 0.001, "HSE06": 0.001, "PBEsol": -0.002}}, "sites": [{"height_ang": 0.31, "segregation_energy_eV": {"r2SCAN": 0.054, "HSE06": 0.049, "PBEsol": 0.045}, "r2SCAN": {"without_the_guest": {"stacking": "cubic", "neighbours_ang": "3 C at 1.883, 1 C at 1.888"}, "neighbours_ang": "3 C at 2.146, 1 C at 2.154", "move_off_the_site_ang": 0.0, "bader_charge_e": 1.1, "gap_on_a_mesh_that_misses_the_band_edges_eV": 2.6}}, {"height_ang": -2.21, "segregation_energy_eV": {"r2SCAN": 0.05, "HSE06": 0.046, "PBEsol": 0.043}, "r2SCAN": {"without_the_guest": {"stacking": "cubic", "neighbours_ang": "3 C at 1.883, 1 C at 1.888"}, "neighbours_ang": "3 C at 2.147, 1 C at 2.155", "move_off_the_site_ang": 0.0, "bader_charge_e": 1.1, "gap_on_a_mesh_that_misses_the_band_edges_eV": 2.56}}, {"height_ang": 2.82, "segregation_energy_eV": {"r2SCAN": 0.001, "HSE06": 0.001, "PBEsol": -0.002}, "r2SCAN": {"without_the_guest": {"stacking": "hexagonal", "neighbours_ang": "3 C at 1.885, 1 C at 1.893"}, "neighbours_ang": "3 C at 2.148, 1 C at 2.155", "move_off_the_site_ang": 0.0, "bader_charge_e": 1.1, "gap_on_a_mesh_that_misses_the_band_edges_eV": 2.57}}, {"height_ang": -4.72, "segregation_energy_eV": {"r2SCAN": 0.084}, "r2SCAN": {"without_the_guest": {"stacking": "cubic", "neighbours_ang": "3 C at 1.882, 1 C at 1.888"}, "neighbours_ang": "4 C at 2.150", "move_off_the_site_ang": 0.03, "bader_charge_e": 1.1, "gap_on_a_mesh_that_misses_the_band_edges_eV": 2.49}}, {"height_ang": -9.76, "segregation_energy_eV": {"r2SCAN": 0.094}, "r2SCAN": {"without_the_guest": {"stacking": "cubic", "neighbours_ang": "3 C at 1.882, 1 C at 1.887"}, "neighbours_ang": "4 C at 2.149", "move_off_the_site_ang": 0.02, "bader_charge_e": 1.1, "gap_on_a_mesh_that_misses_the_band_edges_eV": 2.48}}, {"height_ang": 10.38, "role": "the reference", "stands_at_eV": 0.0, "r2SCAN": {"without_the_guest": {"stacking": "hexagonal", "neighbours_ang": "3 C at 1.885, 1 C at 1.893"}, "neighbours_ang": "3 C at 2.149, 1 C at 2.156", "move_off_the_site_ang": 0.0, "bader_charge_e": 1.1, "gap_on_a_mesh_that_misses_the_band_edges_eV": 2.5}}], "relaxation_volume_at_the_reference_from_the_cell's_pressure_r2SCAN_ang3": 12.5, "clean_fault_r2SCAN": {"energy_mJ_per_m2": 15.2, "expansion_along_the_normal_ang": -0.001, "volume_for_each_site_ang3": 10.31}, "perfect_crystal_r2SCAN": {"space_group": "P6_3mc (186)", "unstrained_cell_to_which_the_indices_refer": {"a_ang": 3.076, "b_ang": 3.076, "c_ang": 10.071, "alpha": 90.0, "beta": 90.0, "gamma": 120.0}, "bulk_modulus_at_fixed_shape_and_sites_GPa": 228, "unstrained_gap_on_its_own_denser_mesh_eV": 2.61}, "structures_r2SCAN": {"about": "The atoms are those nearest the guest, in Å from it, with z along the fault's normal.", "cell_ang": [[9.228, -5.328, 0.0], [0.0, 10.655, 0.0], [0.0, 0.0, 22.658]], "at_a_height_of_0.31_ang": ["Pb 0.000 0.000 0.000", "C -1.752 -1.011 -0.717", "C 0.000 2.023 -0.717", "C 1.752 -1.011 -0.717", "C 0.000 0.000 2.154", "Si -1.577 -2.706 -0.006", "Si 1.578 -2.706 -0.006", "Si 1.555 2.720 -0.006", "Si 3.133 -0.013 -0.006", "Si -3.132 -0.012 -0.006", "Si -1.555 2.720 -0.006", "Si -1.576 -0.910 -2.561", "Si 0.000 1.821 -2.560", "Si 1.577 -0.910 -2.560", "Si 0.000 -1.800 2.580", "Si -1.559 0.901 2.580", "Si 1.560 0.901 2.580"], "at_the_reference": ["Pb 0.000 0.000 0.000", "C -1.751 -1.010 -0.729", "C 1.751 -1.010 -0.729", "C 0.000 2.022 -0.729", "C 0.000 0.000 2.156", "Si -1.581 -2.703 -0.013", "Si 1.581 -2.703 -0.013", "Si 1.550 2.721 -0.013", "Si 3.132 -0.017 -0.013", "Si -3.131 -0.017 -0.013", "Si -1.550 2.721 -0.013", "Si -1.560 -0.901 2.577", "Si 1.561 -0.901 2.577", "Si 0.000 1.803 2.577", "Si 1.576 -0.909 -2.571", "Si -1.576 -0.909 -2.571", "Si 0.000 1.820 -2.571"]}, "run_times": ["r²SCAN relaxation of the perfect crystal, in VASP (8 atoms): 614 s on 16 vCPUs (AMD EPYC).", "r²SCAN relaxation of a fault, with single points of it and of the perfect crystal, in VASP (18 atoms): 239 s on 32 vCPUs (AMD EPYC).", "a search of a guest's sites and forms on the learned potential PET-MAD (216 atoms): 142 s on 16 vCPUs (AMD EPYC).", "r²SCAN runs of the wide cell without a guest, in VASP, 2 runs (216 atoms): 375 to 3,154 s each on 32 vCPUs (AMD EPYC, Intel Xeon).", "r²SCAN relaxation and single point of a guest at one site, in VASP, 6 runs (216 atoms): 2,415 to 3,620 s each on 32 vCPUs (AMD EPYC).", "HSE06 single points on r²SCAN's structures, in VASP, 4 runs (216 atoms): 1,285 to 1,600 s each on 32 vCPUs (AMD EPYC).", "PBEsol search for the perfect crystal's volume, in VASP (8 atoms): 41 s on 16 vCPUs (AMD EPYC).", "PBEsol single points on r²SCAN's structures, in VASP, 4 runs (216 atoms): 205 to 240 s each on 32 vCPUs (AMD EPYC, Intel Xeon)."]}